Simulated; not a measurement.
{"property": "how strain changes a point defect's energies", "host": "β-Ga2O3", "formula": "Ga2O3", "defect": "Bi on a site of Ga", "symbol": "Bi_Ga", "method": "Plane-wave PAW DFT, in a supercell of 170 sites with one k-point away from Γ, Gaussian smearing of 0.01 eV and no symmetry, at 0 K and without vibrations, dispersion or spin–orbit coupling. Each charge starts from its own lowest site, structure and spin, which a search of many sites, rebonded shapes and random moves had found in r²SCAN and HSE06, without strain. HSE06 relaxed the atoms to 0.005 eV/Å without strain, and to 0.01 at each strain of the series. DD-r²SCAN and r²SCAN each moved the atoms again, without strain. Each method has its own lattice and elastic constants, and its cutoff's middle is 510 eV in HSE06, 570 eV in DD-r²SCAN and 570 eV in r²SCAN. DD-r²SCAN is a dielectric-dependent global hybrid on r²SCAN, whose 26.5% of exact exchange is the inverse of r²SCAN's optical permittivity. G₀W₀ gives only the slope of the host's gap, on r²SCAN's orbitals and lattice and among 4×2×2 k-points, and warned that its gap or screening isn't converged. Each relaxed cell was searched for lower electronic states, with an open shell's net spin held. A strained one starts from the unstrained structure and magnetic order, so another form may come lower under strain. Dipoles come from the stress less the perfect supercell's, averaged over the defect's own symmetry. Charged formation energies have Kumagai and Oba's correction, with r²SCAN's static permittivity and its slope in the strain. Their dipoles take the band edge's own slope, in place of the program's estimated offset.", "known_error": "Against measurements, and as a share of their mean size, HSE06 missed the volumes of 12 dopants in Si, Ge, GaAs and diamond by 20% on average, the pressure shifts of 16 levels in Si, Ge, GaAs and InP by 19%, and the traceless dipoles of 6 defects in Si and diamond by 26%, with every clear sign right. Most of those levels' shifts are largely the band's own. No other host was checked, and so no oxide or nitride.", "definitions": "Strain and stress are positive in tension. The conventional cell's a lies along x and its b in the plane of x and y, and tensors are listed as xx, yy, zz, yz, xz and xy. The elastic dipole is minus the formation energy's slope in the strain, with the atoms' chemical potentials fixed. The relaxation volume is that energy's slope in the pressure, where 1 Å³ is 6.24 meV/GPa. It's the crystal's change of volume at a fixed number of sites. An atom's listed neighbours are only its nearest, and may leave out bonds that are over about a tenth longer. A charged defect's values depend on where its electrons go, and have the Fermi level tied to the valence band's top unless they name the conduction band. Where a strain splits either edge, dipoles and slopes take its mean, while the series takes the highest valence state and the lowest conduction one. Under biaxial strain the crystal is a film on the named plane with a free face, and under uniaxial stress a bar along the named direction with free sides, both by linear elasticity. The values hold only for the printed form and its copies under the host's symmetry. Any form on an unlike site or along an unlike bond wasn't strained, though it can lie close in energy and have slopes of the other sign.", "notes": ["All the methods share a supercell and k-point that needn't have the host's symmetry. Where an unpaired electron has nearly equal orbitals to choose from, that can pick one or turn the dipole."], "host_crystal": {"space_group": "C2/m", "a_b_c_Å": {"HSE06": [12.279, 3.042, 5.808], "DD-r²SCAN": [12.163, 3.017, 5.77], "r²SCAN": [12.256, 3.04, 5.809]}, "β_in_HSE06_degrees": 103.8, "volume_per_atom_Å3": {"HSE06": 10.53, "DD-r²SCAN": 10.28, "r²SCAN": 10.51}, "bulk_modulus_GPa": {"HSE06": 181, "DD-r²SCAN": 197, "r²SCAN": 181}, "elastic_constants_in_HSE06_GPa": {"C11": 246, "C12": 127, "C13": 135, "C15": -19, "C22": 357, "C23": 81, "C25": 14, "C33": 358, "C35": 8, "C44": 52, "C46": 18, "C55": 76, "C66": 99}, "band_gap_eV": {"HSE06": 4.19, "DD-r²SCAN": 5.74, "r²SCAN": 3.02}, "gap_under_pressure_meV_per_GPa": {"HSE06": 46.3, "DD-r²SCAN": 44.7, "r²SCAN": 45.0, "G₀W₀": 53.8}, "dipole_to_add_per_unit_charge_for_the_conduction_band_in_HSE06_eV": [8.4, 7.8, 9.0, 0.0, -0.6, 0.0]}, "states": [{"charge": 2, "net_spin_μB": 0, "structure_in_HSE06": {"point_group_within_0.1_Å": "m", "in_words": "One Bi has 6 O at 2.05 to 2.12 Å, and lies on a site of Ga, which in the perfect crystal has 6 neighbours at a mean 2.00 Å.", "nearest_atoms_Å": ["Bi 0.00 0.00 0.00", "O -2.02 0.00 -0.36", "O 0.35 1.61 -1.22", "O 0.35 -1.61 -1.22", "O 1.98 0.00 0.65", "O -0.16 -1.54 1.44", "O -0.16 1.54 1.44"]}, "Bader_charges_and_volumes_in_HSE06": "Bi +2.73 e and 11.7 Å³; the perfect host's Ga +2.01 e and 7.7 Å³; the perfect host's O -1.34 e and 12.4 Å³", "elastic_dipole_eV": {"HSE06": [9.8, 14.3, 12.9, 0.0, 0.8, 0.0], "DD-r²SCAN": [10.2, 15.2, 13.4, 0.0, 0.9, 0.0], "r²SCAN": [9.6, 14.7, 13.4, 0.0, 0.5, 0.0]}, "relaxation_volume_Å3": {"HSE06": 10.6, "DD-r²SCAN": 10.2, "r²SCAN": 10.7}, "relaxation_volume_with_the_Fermi_level_at_the_conduction_band_Å3": {"HSE06": 25.4, "DD-r²SCAN": 24.5, "r²SCAN": 25.2}, "slopes_of_the_formation_energy": {"meV_per_%_of_biaxial_strain": {"(0 0 1)": {"HSE06": -163, "DD-r²SCAN": -171, "r²SCAN": -159}}, "meV_per_%_of_strain_under_uniaxial_stress": {"[1 0 0]": {"HSE06": -17, "DD-r²SCAN": -18, "r²SCAN": -11}}}}, {"charge": 1, "net_spin_μB": 1, "structure_in_HSE06": {"point_group_within_0.04_Å": "m", "in_words": "One Bi has 6 O at 2.14 to 2.25 Å, and lies on a site of Ga, which in the perfect crystal has 6 neighbours at a mean 2.00 Å. The largest moments, in μB, are 0.20 on Bi, 0.15 on O, 0.15 on O and 0.11 on O.", "nearest_atoms_Å": ["Bi 0.00 0.00 0.00", "O -2.12 0.00 -0.29", "O 0.43 1.74 -1.19", "O 0.43 -1.74 -1.18", "O 2.05 0.00 0.80", "O -0.12 -1.62 1.55", "O -0.13 1.63 1.55"]}, "Bader_charges_and_volumes_in_HSE06": "Bi +2.31 e and 13.8 Å³", "elastic_dipole_eV": {"HSE06": [14.0, 18.0, 15.0, 0.0, 0.7, 0.0], "DD-r²SCAN": [14.8, 19.3, 15.8, 0.0, 0.6, 0.0], "r²SCAN": [13.9, 18.3, 15.2, 0.0, 0.3, 0.0]}, "relaxation_volume_Å3": {"HSE06": 13.7, "DD-r²SCAN": 13.3, "r²SCAN": 13.8}, "relaxation_volume_with_the_Fermi_level_at_the_conduction_band_Å3": {"HSE06": 21.1, "DD-r²SCAN": 20.4, "r²SCAN": 21.0}, "slopes_of_the_formation_energy": {"meV_per_%_of_biaxial_strain": {"(0 0 1)": {"HSE06": -230, "DD-r²SCAN": -243, "r²SCAN": -227}}, "meV_per_%_of_strain_under_uniaxial_stress": {"[1 0 0]": {"HSE06": -41, "DD-r²SCAN": -43, "r²SCAN": -37}}}}, {"charge": 0, "net_spin_μB": 0, "structure_in_HSE06": {"point_group_within_0.1_Å": "m", "in_words": "One Bi has 6 O at 2.22 to 2.37 Å, and lies 0.16 Å from a site of Ga, which in the perfect crystal has 6 neighbours at a mean 2.00 Å. The host's other largest moves are O by 0.38 Å, O by 0.38 Å and O by 0.34 Å.", "nearest_atoms_Å": ["Bi 0.00 0.00 0.00", "O -2.21 0.00 -0.23", "O 0.51 1.84 -1.16", "O 0.51 -1.84 -1.16", "O 2.11 0.00 0.93", "O -0.09 -1.70 1.64", "O -0.09 1.70 1.64"]}, "Bader_charges_and_volumes_in_HSE06": "Bi +2.04 e and 15.5 Å³", "elastic_dipole_eV": {"HSE06": [18.3, 22.5, 17.6, 0.0, 0.4, 0.0], "DD-r²SCAN": [19.3, 24.2, 18.7, 0.0, 0.1, 0.0], "r²SCAN": [18.1, 22.6, 17.5, 0.0, 0.0, 0.0]}, "relaxation_volume_Å3": {"HSE06": 17.1, "DD-r²SCAN": 16.7, "r²SCAN": 17.1}, "slopes_of_the_formation_energy": {"meV_per_%_of_biaxial_strain": {"(0 0 1)": {"HSE06": -301, "DD-r²SCAN": -318, "r²SCAN": -297}}, "meV_per_%_of_strain_under_uniaxial_stress": {"[1 0 0]": {"HSE06": -61, "DD-r²SCAN": -63, "r²SCAN": -58}}}}], "levels": [{"transition": "(+2/+1)", "above_the_valence_band_eV": {"HSE06": 2.01, "DD-r²SCAN": 2.81, "r²SCAN": 1.11}, "growth_of_its_distance_from_the_valence_band_meV_per_GPa": {"HSE06": 19, "DD-r²SCAN": 19, "r²SCAN": 19}, "growth_of_its_distance_from_the_conduction_band_meV_per_GPa": {"HSE06": 27, "DD-r²SCAN": 25, "r²SCAN": 26}}, {"transition": "(+1/0)", "above_the_valence_band_eV": {"HSE06": 2.08, "DD-r²SCAN": 2.86, "r²SCAN": 1.3}, "growth_of_its_distance_from_the_valence_band_meV_per_GPa": {"HSE06": 21, "DD-r²SCAN": 21, "r²SCAN": 21}, "growth_of_its_distance_from_the_conduction_band_meV_per_GPa": {"HSE06": 25, "DD-r²SCAN": 23, "r²SCAN": 24}}], "agreement_of_the_methods": "Each of the defect's volumes and slopes has 3 methods. Of the 15 that aren't close to zero, they agree on every sign, and their range is a median 5% of the largest size. They agree on the order of the charges' volumes.", "series_in_HSE06": {"hydrostatic_pressure": {"volume_change_%": [-1.5, 0.0, 1.5], "pressure_GPa": [2.8, 0.0, -2.63], "band_gap_eV": [4.316, 4.19, 4.065], "charge_+2": {"change_in_formation_energy_meV": [181, 0, -181], "the_same_at_the_conduction_band_meV": [432, 0, -432], "mean_distance_from_Bi_to_its_6_nearest_O_Å": [2.07, 2.076, 2.082]}, "charge_+1": {"change_in_formation_energy_meV": [234, 0, -231], "the_same_at_the_conduction_band_meV": [359, 0, -356], "mean_distance_from_Bi_to_its_6_nearest_O_Å": [2.181, 2.189, 2.196]}, "charge_0": {"change_in_formation_energy_meV": [292, 0, -287], "mean_distance_from_Bi_to_its_6_nearest_O_Å": [2.281, 2.288, 2.296]}, "(+2/+1)_above_the_valence_band_eV": [2.067, 2.014, 1.965], "(+1/0)_above_the_valence_band_eV": [2.136, 2.078, 2.022]}, "biaxial_strain_on_(0 0 1)": {"strain_%": [-2.0, -1.0, 0.0, 1.0, 2.0], "stress_GPa": [-7.17, -3.62, 0.0, 3.62, 7.17], "volume_change_per_unit_strain": 1.39, "band_gap_eV": [4.386, 4.293, 4.19, 4.038, 3.861], "rise_of_the_valence_top_beyond_its_mean_slope_meV": [-2, -1, 0, 41, 98], "charge_+2": {"change_in_formation_energy_meV": [312, 160, 0, -83, -135], "the_same_at_the_conduction_band_meV": [703, 365, 0, -387, -793], "mean_distance_from_Bi_to_its_6_nearest_O_Å": [2.064, 2.07, 2.076, 2.082, 2.089]}, "charge_+1": {"change_in_formation_energy_meV": [448, 227, 0, -189, -362], "the_same_at_the_conduction_band_meV": [643, 330, 0, -341, -691], "mean_distance_from_Bi_to_its_6_nearest_O_Å": [2.174, 2.181, 2.189, 2.196, 2.204]}, "charge_0": {"change_in_formation_energy_meV": [586, 298, 0, -302, -606], "mean_distance_from_Bi_to_its_6_nearest_O_Å": [2.272, 2.28, 2.288, 2.297, 2.306]}, "(+2/+1)_above_the_valence_band_eV": [2.15, 2.082, 2.014, 1.908, 1.787], "(+1/0)_above_the_valence_band_eV": [2.216, 2.149, 2.078, 1.965, 1.834]}, "uniaxial_stress_along_[1 0 0]": {"strain_%": [-1.0, 0.0, 1.0], "stress_GPa": [-1.6, 0.0, 1.59], "volume_change_per_unit_strain": 0.39, "band_gap_eV": [4.221, 4.19, 4.157], "charge_+2": {"change_in_formation_energy_meV": [14, 0, -14], "the_same_at_the_conduction_band_meV": [76, 0, -80], "mean_distance_from_Bi_to_its_6_nearest_O_Å": [2.075, 2.076, 2.077]}, "charge_+1": {"change_in_formation_energy_meV": [40, 0, -39], "the_same_at_the_conduction_band_meV": [71, 0, -72], "mean_distance_from_Bi_to_its_6_nearest_O_Å": [2.187, 2.189, 2.19]}, "charge_0": {"change_in_formation_energy_meV": [61, 0, -61], "mean_distance_from_Bi_to_its_6_nearest_O_Å": [2.287, 2.288, 2.29]}, "(+2/+1)_above_the_valence_band_eV": [2.04, 2.014, 1.989], "(+1/0)_above_the_valence_band_eV": [2.099, 2.078, 2.056]}}, "run_times": ["HSE06 relaxation and search for lower states of the perfect supercell, in the DFT code (170 atoms): 29 s on one H200.", "HSE06 relaxation and search for lower states, in the DFT code, 3 runs (170 atoms): 1,651 to 3,362 s each on 16 vCPUs (AMD EPYC 9755, Intel Xeon Platinum 8488C).", "HSE06 relaxations and searches for lower states under strain of the perfect supercell, in the DFT code, 2 runs (170 atoms): 53 to 57 s each on one H200.", "HSE06 relaxations and searches for lower states under strain of the perfect supercell, in the DFT code (170 atoms): 91 s on one H100.", "HSE06 relaxations and searches for lower states under strain, in the DFT code, 3 runs (170 atoms): 8,571 to 13,739 s each on 16 vCPUs (Intel Xeon).", "DD-r²SCAN relaxation and search for lower states of the perfect supercell, in the DFT code (170 atoms): 42 s on one H200.", "DD-r²SCAN relaxation and search for lower states, in the DFT code, 3 runs (170 atoms): 43 to 70 s each on one H100.", "r²SCAN relaxation and search for lower states of the perfect supercell, in the DFT code (170 atoms): 139 s on 8 vCPUs (AMD EPYC).", "r²SCAN relaxation and search for lower states, in the DFT code, 3 runs (170 atoms): 189 to 935 s each on 8 vCPUs (Intel Xeon)."]}